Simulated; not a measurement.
{"material": "P4₂/mnm Ti₂N(210) on F-43m AlAs(110)", "family": "metals on semiconductors and insulators", "design": {"substrate": "AlAs", "film": "Ti2N", "fit": 1}, "method": "One abrupt interface between two stoichiometric slabs in vacuum, at 0 K, with the film strained to the substrate. Indices are on the axes of each space group's standard setting. Each crystal was relaxed beforehand in r²SCAN+rVV10 in VASP. The learned potential PET-MAD ranked its faces and endings, and with D3 chose the arrangement, and but for magnetic metals and some other magnets set the film's thinning and inner displacements and each slab's far face, which DFT holds as they are. r²SCAN+rVV10 in our DFT code (PAW, 480 eV, dipole correction) relaxed up to 6 Å on each side of the interface, and the same atoms of each slab alone, for up to three pairs of endings. The values are those of the pair with the highest work of separation less the cost of its two cuts, which is the potential's less what the bare slabs gain in DFT. Band edges are those of the unstrained bulk crystals in HSE06, plus any spin–orbit shift from r²SCAN in VASP, lined up by the atoms' potentials in each slab's middle, and followed to the interface along any field there.", "check_against_measurements": {"summary": "The barriers were compared with published measurements on 249 pairs, whatever face was measured and with a pair's two barriers related by its measured gap, and were 0.45 eV off for electrons and 0.53 for holes (root mean square), with the largest misses on wide gaps. Their differences between two substrates under one metal beat predicting none, though for electrons only narrowly without the gaps of over 5 eV, but those between two metals on one substrate didn't: they were 0.44 eV off against 0.38, though 70% of those measured at 0.2 eV or more had the right sign. The works were compared with those of 62 pairs, mostly from liquid drops on ceramics or glass and then raised by 28% (the median by which the solid metals' calculated surface energies exceed their liquids' measured surface tensions), and were 0.76 J/m² too high on average, most of all on nitrides, SiC and diamond, and their differences were worse than predicting none (1.04 against 0.54 J/m²). The dipole is unchecked. Where two metals' barriers were calculated to differ by 0.65 eV or more, the measured difference was typically a third of that, so a ranking of metals is the calculation's, and may not hold in real contacts. The 25 electron barriers that were calculated at 0.6 eV or less, with 1.5 eV or more for holes, were 0.5 eV too low on average. About a fifth of the library was added after this comparison: most of its magnets, ordered alloys and semimetals, every crystal of over 24 atoms, and those with Pr, Nd or a noble gas. Eleven electron barriers with those metals, seven of them Cr's, were then 0.77 eV off, or 0.43 without Cr on BN, which was 2.2 eV too low. Three more were stopped unfinished.", "properties": {"electron barrier": {"bar": "missed, with an error in a change of substrate of 0.63 eV, against a bar of 0.40 and 1.31 for predicting no change", "least_change_taken_as_resolved": "0.65 eV"}, "hole barrier": {"bar": "missed, with an error in a change of substrate of 0.80 eV, against a bar of 0.40 and 1.71 for predicting no change", "least_change_taken_as_resolved": "0.8 eV"}}, "failed": {"a barrier's change between two metals on one substrate": "an error of 0.44 eV, against a bar of 0.40 and 0.38 for predicting no change", "work of separation": "an error in a change of 1.04 J/m², against a bar of 0.45 and 0.54 for predicting no change"}}, "known_limit": "Against measurements of liquid metals on crystals with a gap, this method's works of separation did worse than predicting no change. They are those of ideal, clean faces, and can be many times the measured ones, above all on diamond, SiC and nitrides. Our DFT code often warns that a k-mesh, which is shifted off Γ, lacks the crystal's symmetry. For 107 bulk crystals with that warning, the HSE06 gaps were within 0.1 eV of VASP's. Its effect on the slabs is untested.", "warnings": ["Nothing tests how far the two crystals would react in time, or whether this interface could be grown. Other faces, endings or oxygen contents can give very different values."], "caution": "Some of these results are doubtful; see the notes after them.", "substrate": {"formula": "AlAs", "space_group": "F-43m", "lattice_lengths_A": [5.667, 5.667, 5.667], "face": "(110)", "cells_in_the_ending": 1, "outer_planes_before_relaxing": "AlAs, AlAs at 2.0 Å", "on_the_relaxed_bare_face": "each element's outermost atom lies at a depth of 0.0 Å for As and 0.7 Å for Al", "hse06_gap_eV": 1.98, "r2scan_rvv10_gap_without_spin_orbit_coupling_eV": 1.76, "spin_orbit_coupling_included": true, "bare_ionisation_energy_eV": 5.74, "bare_electron_affinity_eV": 3.76}, "film": {"formula": "Ti2N", "space_group": "P4_2/mnm", "lattice_lengths_A": [4.933, 4.933, 3.024], "face": "(210)", "cells_in_the_ending": 1, "outer_planes_before_relaxing": "Ti₂, TiN at 0.6 Å, Ti at 0.9 Å, N at 1.6 Å", "on_the_relaxed_bare_face": "each element's outermost atom lies at a depth of 0.0 Å for Ti and 0.1 Å for N", "note": "The lattice lengths are the unstrained crystal's, and the bare levels the strained film's.", "bare_work_function_eV": 3.98}, "fit": "4 cells of Ti₂N(210) on 6 of AlAs(110), with [1-20] along [001], in 136.3 Å² and 252 atoms; the film is strained by +2.8% and −0.6% in the plane and −0.8% along its normal", "values": {"electron_barrier_eV": 0.68, "hole_barrier_eV": 1.3, "work_of_separation_J_per_m2": 2.41, "shortest_distance_across_A": 1.94, "interface_dipole_eV": -0.46}, "standard_errors": {}, "definitions": {"electron_barrier_eV": "The substrate's conduction edge less the Fermi level.", "hole_barrier_eV": "The Fermi level less the substrate's valence edge.", "work_of_separation_J_per_m2": "The energy to part the interface into two relaxed slabs, with the film still strained.", "shortest_distance_across_A": "The shortest distance between an atom of the substrate and one of the film.", "interface_dipole_eV": "How far joining raises the film's levels against the substrate's, from where a common vacuum level puts them."}, "search": ["the learned potential PET-MAD, with D3's dispersion, relaxed 32 placings of 2 pairs of endings, and has a work of separation of 2.61 J/m² for this one", "AlAs ends, before relaxing and in one cell of its face, in AlAs, AlAs at 2.0 Å", "Ti₂N ends, before relaxing and in one cell of its face, in Ti₂, TiN at 0.6 Å, Ti at 0.9 Å, N at 1.6 Å"], "other_endings": ["in the same DFT with Ti₂N ending in N, Ti₂ at 0.8 Å, TiN at 1.2 Å, Ti at 1.6 Å, which ranks 0.54 J/m² behind: electron barrier 1.00 eV, hole barrier 0.98 eV, dipole −0.93 eV and work of separation 1.84 J/m², with a bare work function of 3.83 eV for Ti₂N and N–Al nearest across (its joined cell's furthest atom, of N, moved 0.57 Å)"], "bonding": "shortest distance across 1.94 Å (N–Al, the film's atom first); contacts within 1.17 times their covalent radii and 0.7 Å of both atoms' shortest: N–Al 1.5 per nm² at 1.94 Å, Ti–As 13.2 per nm² at 2.46–2.94 Å, Ti–Al 12.5 per nm² at 2.71–3.20 Å", "structure": {"cell_A": [[0.0, 11.334, 0.0], [-12.022, 0.0, 0.0], [0.0, 0.0, 43.2]], "symbols": "Al As Al As Al As Al As Al As Al As Al As Al As Al As Al As Al As Al As Al As Al As Al As Al As Al As Al As Al As Al As Al As Al As Al As Al As Al As Al As Al As Al As Al As Al As Al As Al As Al As Al As Al As Al As Al As Al As Al As Al As Al As Al As Al As Al As Al As Al As Al As Al As Al As Al As Al As Al As Al As Al As N Ti Ti N Ti Ti N Ti Ti N Ti Ti N Ti Ti N Ti Ti N Ti Ti N Ti Ti N Ti Ti N Ti Ti N Ti Ti N Ti Ti N Ti Ti N Ti Ti N Ti Ti N Ti Ti N Ti Ti N Ti Ti N Ti Ti N Ti Ti N Ti Ti N Ti Ti N Ti Ti N Ti Ti N Ti Ti N Ti Ti N Ti Ti N Ti Ti N Ti Ti N Ti Ti N Ti Ti N Ti Ti N Ti Ti N Ti Ti N Ti Ti N Ti Ti N Ti Ti N Ti Ti N Ti Ti N Ti Ti N Ti Ti N Ti Ti N Ti Ti N Ti Ti N Ti Ti N Ti Ti N Ti Ti N Ti Ti", "substrate_atoms": 108, "positions_from_the_learned_potential_A": [[-8.02, 10.91, 7.73], [-6.01, 4.08, 7.05], [-6.01, 2.85, 9.17], [-8.02, 1.43, 9.28], [-8.01, 11.32, 11.29], [-6.01, 4.22, 11.25], [-6.01, 2.83, 13.27], [-8.01, 1.42, 13.27], [-8.01, 0.0, 15.27], [-6.01, 4.25, 15.27], [-6.01, 2.83, 17.28], [-8.01, 1.42, 17.28], [-8.07, 0.01, 19.26], [-5.97, 4.22, 19.3], [-5.97, 2.72, 21.24], [-8.11, 1.54, 21.19], [-8.29, 0.23, 23.19], [-6.09, 4.1, 23.23], [-8.02, 5.24, 7.73], [-6.01, 9.75, 7.05], [-6.01, 8.52, 9.17], [-8.02, 7.09, 9.28], [-8.01, 5.65, 11.29], [-6.01, 9.89, 11.25], [-6.01, 8.5, 13.27], [-8.01, 7.08, 13.27], [-8.01, 5.67, 15.27], [-6.01, 9.92, 15.27], [-6.01, 8.5, 17.28], [-8.01, 7.08, 17.28], [-7.97, 5.65, 19.29], [-6.03, 10.01, 19.21], [-6.1, 8.5, 21.09], [-7.96, 6.96, 21.38], [-6.86, 6.59, 23.7], [-6.54, 9.91, 23.08], [-4.01, 10.91, 7.73], [-2.01, 4.08, 7.05], [-2.0, 2.85, 9.17], [-4.01, 1.43, 9.28], [-4.01, 11.32, 11.29], [-2.0, 4.22, 11.25], [-2.0, 2.83, 13.27], [-4.01, 1.42, 13.27], [-4.01, 0.0, 15.27], [-2.0, 4.25, 15.27], [-2.0, 2.83, 17.28], [-4.01, 1.42, 17.28], [-4.01, 0.05, 19.31], [-2.05, 4.22, 19.3], [-2.05, 2.72, 21.23], [-4.01, 1.2, 21.58], [-4.0, 10.37, 23.16], [-1.98, 4.09, 23.22], [-4.01, 5.24, 7.73], [-2.01, 9.75, 7.05], [-2.0, 8.52, 9.17], [-4.01, 7.09, 9.28], [-4.01, 5.65, 11.29], [-2.0, 9.89, 11.25], [-2.0, 8.5, 13.27], [-4.01, 7.08, 13.27], [-4.01, 5.67, 15.27], [-2.0, 9.92, 15.27], [-2.0, 8.5, 17.28], [-4.01, 7.08, 17.28], [-4.01, 5.69, 19.29], [-1.99, 10.01, 19.21], [-1.93, 8.5, 21.08], [-4.01, 7.18, 21.24], [-4.0, 6.7, 23.71], [-1.46, 9.9, 23.08], [-0.0, 10.91, 7.73], [-10.02, 4.08, 7.05], [-10.02, 2.85, 9.17], [-0.0, 1.43, 9.28], [-12.02, 11.32, 11.29], [-10.02, 4.22, 11.25], [-10.02, 2.83, 13.27], [0.0, 1.42, 13.27], [0.0, 0.0, 15.27], [-10.02, 4.25, 15.27], [-10.02, 2.83, 17.28], [-12.02, 1.42, 17.28], [-11.97, 0.0, 19.26], [-10.02, 4.33, 19.22], [-10.02, 3.09, 21.28], [-11.93, 1.54, 21.19], [-11.74, 0.23, 23.19], [-10.03, 4.44, 23.3], [-0.0, 5.24, 7.73], [-10.02, 9.75, 7.05], [-10.02, 8.52, 9.17], [-0.0, 7.09, 9.28], [-12.02, 5.65, 11.29], [-10.02, 9.89, 11.25], [-10.02, 8.5, 13.27], [0.0, 7.08, 13.27], [0.0, 5.67, 15.27], [-10.02, 9.92, 15.27], [-10.02, 8.5, 17.28], [-12.02, 7.08, 17.28], [-0.05, 5.65, 19.29], [-10.02, 9.85, 19.3], [-10.02, 8.28, 21.2], [-0.07, 6.96, 21.38], [-1.15, 6.59, 23.7], [-10.02, 9.87, 23.05], [-0.99, 9.2, 36.02], [-1.0, 11.12, 36.15], [-11.51, 5.08, 36.15], [-11.52, 1.09, 36.09], [-11.51, 8.03, 35.85], [-1.0, 2.5, 35.59], [-1.0, 4.51, 34.97], [-1.0, 6.41, 34.07], [-11.52, 0.64, 33.98], [-11.51, 7.91, 33.85], [-11.52, 3.97, 33.62], [-1.0, 9.41, 33.68], [-1.0, 0.03, 32.72], [-1.0, 2.04, 32.04], [-11.52, 7.37, 31.87], [-11.52, 3.42, 31.66], [-11.52, 10.93, 31.41], [-1.0, 4.79, 31.18], [-1.0, 6.82, 30.56], [-1.0, 8.84, 29.95], [-11.51, 2.71, 29.69], [-11.52, 10.21, 29.46], [-11.51, 6.36, 29.21], [-0.99, 0.23, 29.01], [-0.98, 2.25, 28.39], [-0.99, 4.26, 27.72], [-11.51, 9.48, 27.51], [-11.52, 5.62, 27.25], [-11.52, 1.72, 27.04], [-0.98, 6.98, 26.77], [-1.0, 9.02, 26.2], [-1.08, 11.06, 25.61], [-11.55, 4.9, 25.29], [-11.55, 1.07, 24.91], [-11.58, 8.66, 24.83], [-1.05, 2.44, 24.86], [-4.0, 9.2, 36.02], [-4.01, 11.12, 36.15], [-2.5, 5.08, 36.15], [-2.5, 1.09, 36.09], [-2.5, 8.03, 35.85], [-4.0, 2.5, 35.59], [-4.0, 4.51, 34.97], [-4.0, 6.41, 34.07], [-2.5, 0.64, 33.98], [-2.5, 7.91, 33.85], [-2.5, 3.97, 33.62], [-4.0, 9.41, 33.68], [-4.0, 0.03, 32.72], [-4.0, 2.04, 32.04], [-2.5, 7.37, 31.87], [-2.5, 3.42, 31.66], [-2.5, 10.93, 31.41], [-4.0, 4.79, 31.18], [-4.0, 6.82, 30.56], [-4.0, 8.84, 29.95], [-2.49, 2.71, 29.72], [-2.5, 10.22, 29.48], [-2.5, 6.38, 29.24], [-4.0, 0.25, 29.0], [-4.0, 2.29, 28.42], [-4.0, 4.29, 27.8], [-2.47, 9.46, 27.58], [-2.49, 5.65, 27.33], [-2.5, 1.85, 27.1], [-4.0, 7.02, 26.88], [-4.0, 9.04, 26.32], [-4.0, 11.15, 25.8], [-2.57, 4.98, 25.42], [-2.54, 1.14, 25.15], [-2.58, 8.66, 24.93], [-4.01, 2.41, 24.6], [-7.0, 9.2, 36.02], [-7.01, 11.12, 36.15], [-5.5, 5.08, 36.15], [-5.51, 1.09, 36.09], [-5.5, 8.03, 35.85], [-7.01, 2.5, 35.59], [-7.01, 4.51, 34.97], [-7.01, 6.41, 34.07], [-5.51, 0.64, 33.98], [-5.5, 7.91, 33.85], [-5.51, 3.97, 33.62], [-7.01, 9.41, 33.68], [-7.01, 0.03, 32.72], [-7.01, 2.04, 32.04], [-5.5, 7.37, 31.87], [-5.5, 3.42, 31.66], [-5.5, 10.93, 31.41], [-7.01, 4.79, 31.18], [-7.01, 6.82, 30.56], [-7.01, 8.84, 29.95], [-5.52, 2.71, 29.72], [-5.5, 10.22, 29.48], [-5.51, 6.38, 29.24], [-7.01, 0.23, 29.01], [-7.03, 2.25, 28.4], [-7.01, 4.26, 27.72], [-5.53, 9.46, 27.58], [-5.52, 5.65, 27.33], [-5.5, 1.85, 27.1], [-7.03, 6.98, 26.77], [-7.0, 9.02, 26.2], [-6.93, 11.06, 25.61], [-5.44, 4.98, 25.42], [-5.47, 1.14, 25.16], [-5.43, 8.66, 24.93], [-6.97, 2.43, 24.87], [-10.01, 9.2, 36.02], [-10.02, 11.12, 36.15], [-8.51, 5.08, 36.15], [-8.51, 1.09, 36.09], [-8.51, 8.03, 35.85], [-10.01, 2.5, 35.59], [-10.01, 4.51, 34.97], [-10.01, 6.41, 34.07], [-8.51, 0.64, 33.98], [-8.51, 7.91, 33.85], [-8.51, 3.97, 33.62], [-10.01, 9.41, 33.68], [-10.01, 0.03, 32.72], [-10.01, 2.04, 32.04], [-8.51, 7.37, 31.87], [-8.51, 3.42, 31.66], [-8.51, 10.93, 31.41], [-10.01, 4.79, 31.18], [-10.01, 6.82, 30.56], [-10.01, 8.84, 29.95], [-8.52, 2.71, 29.69], [-8.51, 10.21, 29.46], [-8.52, 6.36, 29.21], [-10.01, 0.22, 29.0], [-10.01, 2.24, 28.36], [-10.01, 4.24, 27.65], [-8.52, 9.48, 27.51], [-8.51, 5.61, 27.24], [-8.51, 1.72, 27.04], [-10.01, 6.98, 26.79], [-10.01, 8.97, 26.13], [-10.02, 11.01, 25.56], [-8.47, 4.89, 25.28], [-8.49, 1.06, 24.91], [-8.45, 8.66, 24.83], [-10.01, 2.45, 24.83]], "relaxed_positions_A": [[-8.02, 10.91, 7.73], [-6.01, 4.08, 7.05], [-6.01, 2.85, 9.17], [-8.02, 1.43, 9.28], [-8.01, 11.32, 11.29], [-6.01, 4.22, 11.25], [-6.01, 2.83, 13.27], [-8.01, 1.42, 13.27], [-8.01, 0.0, 15.27], [-6.01, 4.25, 15.27], [-6.01, 2.83, 17.28], [-8.01, 1.42, 17.28], [-8.07, 0.02, 19.29], [-5.97, 4.18, 19.3], [-5.95, 2.7, 21.28], [-8.1, 1.52, 21.26], [-8.28, 0.18, 23.27], [-5.96, 4.11, 23.24], [-8.02, 5.24, 7.73], [-6.01, 9.75, 7.05], [-6.01, 8.52, 9.17], [-8.02, 7.09, 9.28], [-8.01, 5.65, 11.29], [-6.01, 9.89, 11.25], [-6.01, 8.5, 13.27], [-8.01, 7.08, 13.27], [-8.01, 5.67, 15.27], [-6.01, 9.92, 15.27], [-6.01, 8.5, 17.28], [-8.01, 7.08, 17.28], [-7.96, 5.63, 19.29], [-6.03, 10.02, 19.19], [-6.09, 8.5, 21.04], [-7.95, 6.97, 21.35], [-6.89, 6.63, 23.67], [-6.55, 9.82, 23.09], [-4.01, 10.91, 7.73], [-2.01, 4.08, 7.05], [-2.0, 2.85, 9.17], [-4.01, 1.43, 9.28], [-4.01, 11.32, 11.29], [-2.0, 4.22, 11.25], [-2.0, 2.83, 13.27], [-4.01, 1.42, 13.27], [-4.01, 0.0, 15.27], [-2.0, 4.25, 15.27], [-2.0, 2.83, 17.28], [-4.01, 1.42, 17.28], [-4.01, 0.05, 19.32], [-2.04, 4.18, 19.3], [-2.07, 2.7, 21.28], [-4.01, 1.14, 21.56], [-4.0, 10.3, 23.23], [-2.09, 4.11, 23.24], [-4.01, 5.24, 7.73], [-2.01, 9.75, 7.05], [-2.0, 8.52, 9.17], [-4.01, 7.09, 9.28], [-4.01, 5.65, 11.29], [-2.0, 9.89, 11.25], [-2.0, 8.5, 13.27], [-4.01, 7.08, 13.27], [-4.01, 5.67, 15.27], [-2.0, 9.92, 15.27], [-2.0, 8.5, 17.28], [-4.01, 7.08, 17.28], [-4.01, 5.65, 19.27], [-1.99, 10.02, 19.19], [-1.93, 8.5, 21.04], [-4.01, 7.19, 21.16], [-4.0, 6.77, 23.62], [-1.46, 9.82, 23.09], [-0.0, 10.91, 7.73], [-10.02, 4.08, 7.05], [-10.02, 2.85, 9.17], [-0.0, 1.43, 9.28], [-12.02, 11.32, 11.29], [-10.02, 4.22, 11.25], [-10.02, 2.83, 13.27], [0.0, 1.42, 13.27], [0.0, 0.0, 15.27], [-10.02, 4.25, 15.27], [-10.02, 2.83, 17.28], [-12.02, 1.42, 17.28], [-11.97, 0.02, 19.29], [-10.02, 4.3, 19.23], [-10.02, 3.06, 21.32], [-11.94, 1.52, 21.26], [-11.75, 0.18, 23.27], [-10.03, 4.5, 23.29], [-0.0, 5.24, 7.73], [-10.02, 9.75, 7.05], [-10.02, 8.52, 9.17], [-0.0, 7.09, 9.28], [-12.02, 5.65, 11.29], [-10.02, 9.89, 11.25], [-10.02, 8.5, 13.27], [0.0, 7.08, 13.27], [0.0, 5.67, 15.27], [-10.02, 9.92, 15.27], [-10.02, 8.5, 17.28], [-12.02, 7.08, 17.28], [-0.05, 5.62, 19.29], [-10.02, 9.87, 19.29], [-10.02, 8.31, 21.18], [-0.07, 6.97, 21.35], [-1.12, 6.63, 23.67], [-10.02, 9.81, 23.1], [-0.99, 9.19, 36.09], [-1.0, 11.1, 36.22], [-11.51, 5.07, 36.23], [-11.52, 1.08, 36.16], [-11.52, 8.02, 35.93], [-1.0, 2.49, 35.67], [-1.0, 4.5, 35.04], [-1.0, 6.4, 34.15], [-11.52, 0.63, 34.06], [-11.52, 7.9, 33.92], [-11.52, 3.96, 33.7], [-1.0, 9.4, 33.76], [-1.0, 0.02, 32.79], [-1.0, 2.03, 32.12], [-11.52, 7.35, 31.94], [-11.52, 3.41, 31.73], [-11.52, 10.91, 31.49], [-1.0, 4.78, 31.26], [-1.0, 6.81, 30.64], [-1.0, 8.83, 30.02], [-11.51, 2.72, 29.75], [-11.52, 10.2, 29.53], [-11.51, 6.35, 29.28], [-0.99, 0.24, 29.1], [-0.98, 2.27, 28.45], [-1.0, 4.28, 27.73], [-11.51, 9.5, 27.58], [-11.52, 5.64, 27.31], [-11.51, 1.74, 27.08], [-1.0, 7.03, 26.84], [-1.01, 9.07, 26.25], [-1.09, 11.1, 25.64], [-11.5, 4.99, 25.35], [-11.55, 1.13, 24.95], [-11.57, 8.71, 24.92], [-1.04, 2.49, 24.87], [-4.0, 9.19, 36.09], [-4.01, 11.1, 36.22], [-2.5, 5.07, 36.23], [-2.5, 1.08, 36.16], [-2.5, 8.02, 35.93], [-4.0, 2.49, 35.67], [-4.0, 4.5, 35.04], [-4.0, 6.4, 34.15], [-2.5, 0.63, 34.06], [-2.5, 7.9, 33.92], [-2.5, 3.96, 33.7], [-4.0, 9.4, 33.76], [-4.0, 0.02, 32.79], [-4.0, 2.03, 32.12], [-2.5, 7.35, 31.94], [-2.5, 3.41, 31.73], [-2.5, 10.91, 31.49], [-4.0, 4.78, 31.26], [-4.0, 6.81, 30.64], [-4.0, 8.83, 30.02], [-2.5, 2.73, 29.78], [-2.5, 10.21, 29.55], [-2.5, 6.36, 29.3], [-4.0, 0.24, 29.1], [-4.0, 2.28, 28.47], [-4.0, 4.3, 27.78], [-2.48, 9.5, 27.63], [-2.49, 5.66, 27.38], [-2.49, 1.83, 27.17], [-4.0, 7.07, 26.96], [-4.0, 9.09, 26.38], [-4.0, 11.2, 25.8], [-2.55, 5.12, 25.44], [-2.54, 1.2, 25.19], [-2.59, 8.62, 25.01], [-4.0, 2.54, 24.77], [-7.01, 9.19, 36.09], [-7.01, 11.1, 36.22], [-5.5, 5.07, 36.23], [-5.51, 1.08, 36.16], [-5.5, 8.02, 35.93], [-7.01, 2.49, 35.67], [-7.01, 4.5, 35.04], [-7.01, 6.4, 34.15], [-5.51, 0.63, 34.06], [-5.5, 7.9, 33.92], [-5.51, 3.96, 33.7], [-7.01, 9.4, 33.76], [-7.01, 0.02, 32.79], [-7.01, 2.03, 32.12], [-5.51, 7.35, 31.94], [-5.51, 3.41, 31.73], [-5.51, 10.91, 31.49], [-7.01, 4.78, 31.26], [-7.01, 6.81, 30.64], [-7.01, 8.83, 30.02], [-5.51, 2.73, 29.78], [-5.51, 10.21, 29.55], [-5.51, 6.36, 29.3], [-7.02, 0.24, 29.1], [-7.03, 2.27, 28.45], [-7.01, 4.27, 27.72], [-5.53, 9.5, 27.63], [-5.51, 5.66, 27.38], [-5.51, 1.83, 27.17], [-7.01, 7.02, 26.84], [-7.0, 9.06, 26.25], [-6.92, 11.1, 25.64], [-5.45, 5.12, 25.44], [-5.47, 1.2, 25.19], [-5.42, 8.62, 25.01], [-6.97, 2.49, 24.88], [-10.01, 9.19, 36.09], [-10.02, 11.1, 36.22], [-8.51, 5.07, 36.23], [-8.52, 1.08, 36.16], [-8.51, 8.02, 35.93], [-10.02, 2.49, 35.67], [-10.01, 4.5, 35.04], [-10.01, 6.4, 34.15], [-8.51, 0.63, 34.06], [-8.51, 7.9, 33.92], [-8.51, 3.96, 33.7], [-10.01, 9.4, 33.76], [-10.01, 0.02, 32.79], [-10.01, 2.03, 32.12], [-8.51, 7.35, 31.94], [-8.51, 3.41, 31.73], [-8.51, 10.91, 31.49], [-10.01, 4.78, 31.26], [-10.01, 6.81, 30.64], [-10.01, 8.83, 30.02], [-8.52, 2.72, 29.75], [-8.51, 10.2, 29.53], [-8.51, 6.35, 29.28], [-10.01, 0.23, 29.09], [-10.01, 2.25, 28.42], [-10.01, 4.26, 27.7], [-8.52, 9.5, 27.58], [-8.51, 5.64, 27.31], [-8.52, 1.74, 27.09], [-10.01, 7.01, 26.85], [-10.01, 9.03, 26.21], [-10.01, 11.07, 25.6], [-8.53, 4.99, 25.34], [-8.48, 1.13, 24.95], [-8.46, 8.71, 24.92], [-10.01, 2.51, 24.87]], "largest_force_eV_per_A": 0.047}, "notes_on_the_results": {"warnings": ["The joined cell has rearranged, moving an atom of Al in AlAs by 1.5 Å, and another search could end elsewhere.", "The crystals have begun to react or mix, and the values include that. These atoms have lost at least half of their shortest bonds to their own crystal, and are bonded to the other: 1 Al of AlAs (from As to Ti) and 1 As of AlAs (from Al to Ti)."]}, "run_times": ["structure search with the learned potential PET-MAD and D3 (252 atoms): 743 s on 16 vCPUs (AMD EPYC).", "r²SCAN+rVV10 potentials and edges of a bulk crystal in our DFT code (2 atoms): 4 s on 16 vCPUs (AMD EPYC).", "HSE06 band edges of a bulk crystal in our DFT code (2 atoms): 6 s on 16 vCPUs (AMD EPYC).", "r²SCAN+rVV10 relaxation of a slab in our DFT code, 5 runs (108 to 252 atoms): 108 to 2,400 s each on 16 vCPUs (Intel Xeon).", "r²SCAN+rVV10 single point of a slab in our DFT code, 2 runs (252 atoms): 727 to 932 s each on 60 vCPUs (Intel Xeon).", "r²SCAN+rVV10 single point of a slab in our DFT code, 3 runs (108 to 144 atoms): 269 to 502 s each on 16 vCPUs (Intel Xeon)."]}